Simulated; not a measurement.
{"series": "Single impacts of Ar at 25 eV on bare Si(100), with buckled dimers (p(2×2)), at 75° from the normal", "what_changes": "the aim, and with it the azimuth", "about": "These values are gathered from the members' own records, and the series may have further members that aren't given here. A pair of members is compared in the methods that have both. The methods disagree on it if two put it in opposite orders, each by more than any stated margin, and it's otherwise too close to tell if one is within that margin. Signs are counted likewise. A percentage is null where the mean size is within the margin. Agreement between methods doesn't show that they're right.", "quantities": [{"quantity": "the share of its energy that the projectile takes away, in %", "methods_and_checks": ["Each value is from one trajectory of a neutral atom into a slab at rest, by Born–Oppenheimer dynamics in VASP in the functional that is named. It hasn't been checked against measurements. The periodic cells are small, which can change what leaves and the damage. Such cells were tested against much larger ones with Ar, on a learned potential. Where either cell lost an atom off its top, both lost as many in about 70%. The counts of broken bonds differed by 28% of their mean. Bonds are judged by distance."], "members": [{"member": "point 1 of an evenly scattered sequence", "note": "In r²SCAN: The Ar is reflected, and keeps 20.07 eV (80.3% of its energy). Nothing else leaves within 244 fs. No bond is left broken or new.", "r²SCAN": 80.3}, {"member": "point 2 of an evenly scattered sequence", "note": "In r²SCAN: The Ar is reflected, and keeps 19.92 eV (79.7% of its energy). Nothing else leaves within 218 fs. Once relaxed, the slab's remaining atoms are within 1 Å of their places, and no bond between them is broken or new.", "r²SCAN": 79.7}]}, {"quantity": "the projectile's greatest depth beneath the host's highest atom, in Å", "methods_and_checks": ["Each value is from one trajectory of a neutral atom into a slab at rest, by Born–Oppenheimer dynamics in VASP in the functional that is named. It hasn't been checked against measurements."], "members": [{"member": "point 1 of an evenly scattered sequence", "r²SCAN": -1.59}, {"member": "point 2 of an evenly scattered sequence", "r²SCAN": -1.54}]}, {"quantity": "the greatest kinetic energy of any of the slab's atoms, in eV", "methods_and_checks": ["Each value is from one trajectory of a neutral atom into a slab at rest, by Born–Oppenheimer dynamics in VASP in the functional that is named. It hasn't been checked against measurements."], "members": [{"member": "point 1 of an evenly scattered sequence", "r²SCAN": 2.42}, {"member": "point 2 of an evenly scattered sequence", "r²SCAN": 2.56}]}, {"quantity": "the potential energy at the step with the greatest force on the projectile, in eV", "methods_and_checks": ["Single points in VASP on structures from one r²SCAN trajectory for each member, counted from the slab at rest and the projectile far away. All the methods share those structures, and what an impact leaves is partly chance, so their agreement doesn't make a jump between members a trend. No such energy has been checked against a measurement."], "members": [{"member": "point 1 of an evenly scattered sequence", "r²SCAN": 2.98, "r²SCAN+rVV10": 2.87, "PBEsol": 2.59, "RPBE": 3.25}, {"member": "point 2 of an evenly scattered sequence", "r²SCAN": 4.55, "r²SCAN+rVV10": 4.4, "PBEsol": 3.98, "RPBE": 4.91}], "agreement": {"margin": 0.2, "all methods": {"on_each_member's_sign": {"agree": 2, "disagree": 0}, "on_each_pair's_order": {"agree": 1, "disagree": 0}}, "r²SCAN+rVV10 against r²SCAN": {"on_each_member's_sign": {"agree": 2, "disagree": 0}, "on_each_pair's_order": {"agree": 1, "disagree": 0}, "mean_difference": -0.13, "mean_absolute_difference_as_percent_of_the_mean_size": 3.5, "mean_absolute_difference_in_changes_between_members_as_percent_of_their_mean_size": 2.5}, "PBEsol against r²SCAN": {"on_each_member's_sign": {"agree": 2, "disagree": 0}, "on_each_pair's_order": {"agree": 1, "disagree": 0}, "mean_difference": -0.48, "mean_absolute_difference_as_percent_of_the_mean_size": 12.7, "mean_absolute_difference_in_changes_between_members_as_percent_of_their_mean_size": 11.5}, "RPBE against r²SCAN": {"on_each_member's_sign": {"agree": 2, "disagree": 0}, "on_each_pair's_order": {"agree": 1, "disagree": 0}, "mean_difference": 0.315, "mean_absolute_difference_as_percent_of_the_mean_size": 8.4, "mean_absolute_difference_in_changes_between_members_as_percent_of_their_mean_size": 5.7}}}]}